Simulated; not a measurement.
{"formula": "Ra2CeIrO6", "space_group": "Fm-3m", "property": "plasma frequency and Fermi velocity", "method": {"name": "r²SCAN", "program": "The DFT code and BoltzTraP2 26.3.1", "known_error": "In our tests on 28 metals, its plasma frequencies missed the measured ones by 13% in the median and were mostly too high, most of all in the magnets Fe and FeSn, at 1.7 and 2.6 times the measured."}, "notes": ["BoltzTraP2 interpolated the bands from 120 irreducible k-points. The sums over the Fermi surface are at 300 K, without spin–orbit coupling. The plasma frequency is Drude's, unscreened. All electrons are taken to have one mean free path λ, which isn't calculated. Correlations that make electrons heavier are left out.", "These are the figures of the magnetic order that is given, and can change much with that order.", "Where Ce's 4f states lie at the Fermi level, their correlation can make the real velocity and plasma frequency far lower.", "The remaining notes are on the crystal's structure and ground state.", "Nearly all the compounds of Ra from which the hull is built are copies of like elements' compounds, so a missing competing phase is likelier than usual.", "r²SCAN leaves the 4f electron of trivalent Ce at the Fermi level, which can make an insulator a metal. A partly filled 4f shell has several states in r²SCAN, and a calculation can end in one that is up to 0.1 eV per atom above the lowest.", "Without a U, r²SCAN can turn an insulating oxide or halide with moments into a metal.", "The magnetic orders were compared without spin–orbit coupling, which is strong on Ir, and can change which is lowest.", "r²SCAN can give a metal moments that are too large, or that the real one lacks, and can choose the wrong order."], "caution": "The crystal's structure or ground state is in some doubt; see the notes after the results.", "values": {"plasma_frequency_eV": 1.84, "rms_fermi_velocity_1e5_m_per_s": 2.27, "resistivity_times_mean_free_path_1e-16_ohm_m2": 34.0, "spin_polarisation_of_current_percent": -100}, "structure": {"cell": {"a": 8.514}, "sites": [["Ra", "8c", 0.25, 0.25, 0.25], ["Ce", "4a", 0, 0, 0], ["Ir", "4b", 0.5, 0.5, 0.5], ["O", "24e", 0.2635, 0, 0]], "relaxed_in": "r²SCAN", "starting_structure": "a guess, made by putting other elements into another crystal's structure, with its cell estimated from like compounds, by learned potentials and a fit to DFT's volumes"}, "ground_state": {"method": "r²SCAN", "program": "dft", "energy_above_hull_meV_per_atom": 0, "magnetic_order": "ferromagnetic"}, "notes_on_the_results": {"notes": ["The mean plasma frequency is 0.01 eV for the majority spin and 1.84 eV for the minority spin, which add in squares. In these sums the two spins have 0.00 and 0.39 states per eV and atom. With one relaxation time, the current's spin polarisation is 100%, in favour of the minority spin.", "The remaining notes are on the crystal's structure and ground state.", "The Ir ions lie on a symmetry axis and, by a rough count from the net moment, may have their d level partly filled. Uniform strains that split it led to no clearly lower state, but no run started from a Jahn–Teller distortion that alternates from ion to ion. So r²SCAN could have missed a gap that needs such a distortion, or an order of the orbitals or charges.", "Spin–orbit coupling takes the ground state's largest spin moment from 0.48 to 0.23 μB."]}, "run_times": {"this_property": ["r²SCAN single point with band energies (10 atoms, 8×8×8 k-mesh, bands at 29 k-points, spin-polarised): 86 s on 4 vCPUs (Intel Xeon).", "r²SCAN single point with band energies, 4 runs (10 atoms, 8×8×8 k-mesh, spin-polarised): from 17 s (bands at 56 k-points) to 44 s (bands at 320 k-points) on 16 vCPUs (Intel Xeon), summing to 1.8 min.", "BoltzTraP2, band interpolation and Boltzmann transport, 3 runs (10 atoms, 5 bands): from 5 s (29 irreducible k-points) to 5 s (120 irreducible k-points) on 4 vCPUs (AMD EPYC), summing to 15 s.", "Together these used 35 vCPU-minutes."]}}